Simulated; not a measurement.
{"material": "P4₂/nmc HfO₂(100) on Fddd Sc₂S₃(001)", "family": "junctions of semiconductors and insulators", "design": {"substrate": "Sc2S3", "film": "HfO2 P4_2/nmc", "fit": 1}, "method": "One abrupt interface between two stoichiometric slabs in vacuum, at 0 K, with the film strained to the substrate. Indices are on the axes of each space group's standard setting. Each crystal was relaxed beforehand in r²SCAN+rVV10 in VASP. The learned potential PET-MAD ranked its faces and endings, and with D3 chose the arrangement, and but for magnetic metals and some other magnets set the film's thinning and inner displacements and each slab's far face, which DFT holds as they are. r²SCAN+rVV10 in our DFT code (PAW, 480 eV, dipole correction) relaxed up to 6 Å on each side of the interface, and the same atoms of each slab alone, for up to three pairs of endings. The values are those of the pair with the highest work of separation less the cost of its two cuts, which is the potential's less what the bare slabs gain in DFT. Band edges are those of the unstrained bulk crystals in HSE06, plus any spin–orbit shift from r²SCAN in VASP, lined up by the atoms' potentials in each slab's middle, and followed to the interface along any field there.", "check_against_measurements": {"summary": "The valence offsets were compared with published measurements on 103 pairs, whatever face was measured, and the conduction offsets on 40, many of them derived from measured gaps. They were 0.91 and 0.93 eV off (root mean square). Half of the valence offsets were within 0.38 eV, but 19 missed by over 1 eV, and the worst by 3.9 eV. Sorted afterwards, those with a face that is said to be made neutral by a partly filled plane, or with a warning of a field, did no better than predicting no change, and those with a gap of over 6 eV were about 1.2 eV off. The work and the dipole are unchecked. About a fifth of the library was added after this comparison: most of its magnets, ordered alloys and semimetals, every crystal of over 24 atoms, and those with Pr, Nd or a noble gas.", "properties": {"valence offset": {"bar": "missed, with a mean error in a change of 0.92 eV, against a bar of 0.35 and 1.76 for predicting no change", "least_change_taken_as_resolved": "0.95 eV"}, "conduction offset": {"bar": "missed, with a mean error in a change of 0.70 eV, against a bar of 0.35 and 1.42 for predicting no change", "least_change_taken_as_resolved": "0.95 eV"}}}, "known_limit": "Our DFT code often warns that a k-mesh, which is shifted off Γ, lacks the crystal's symmetry. For 107 bulk crystals with that warning, the HSE06 gaps were within 0.1 eV of VASP's. Its effect on the slabs is untested.", "warnings": ["Nothing tests how far the two crystals would react in time, or whether this interface could be grown. Other faces, endings or oxygen contents can give very different values."], "substrate": {"formula": "Sc2S3", "space_group": "Fddd", "lattice_lengths_A": [7.385, 10.382, 22.053], "face": "(001)", "cells_in_the_ending": 1, "outer_planes_before_relaxing": "ScS₂, Sc₂S₂ at 1.8 Å", "on_the_relaxed_bare_face": "each element's outermost atom lies at a depth of 0.0 Å for S and 0.3 Å for Sc", "hse06_gap_eV": 1.93, "r2scan_rvv10_gap_without_spin_orbit_coupling_eV": 1.31, "spin_orbit_coupling_included": false, "bare_ionisation_energy_eV": 6.01, "bare_electron_affinity_eV": 4.08}, "film": {"formula": "HfO2", "space_group": "P4_2/nmc", "lattice_lengths_A": [3.564, 3.564, 5.152], "face": "(100)", "cells_in_the_ending": 1, "outer_planes_before_relaxing": "HfO₂, HfO₂ at 1.8 Å", "on_the_relaxed_bare_face": "each element's outermost atom lies at a depth of 0.0 Å for O and 0.3 Å for Hf", "note": "The lattice lengths are the unstrained crystal's, and the bare levels the strained film's.", "hse06_gap_eV": 6.3, "r2scan_rvv10_gap_without_spin_orbit_coupling_eV": 5.16, "spin_orbit_coupling_included": true, "bare_ionisation_energy_eV": 6.98, "bare_electron_affinity_eV": 0.67}, "fit": "2 cells of HfO₂(100) on 1 of Sc₂S₃(001), with [01-1] along [110], in 38.3 Å² and 106 atoms; the film is strained by +3.6% and +0.8% in the plane and −2.0% along its normal", "values": {"valence_offset_eV": -1.61, "conduction_offset_eV": 2.76, "work_of_separation_J_per_m2": 1.67, "shortest_distance_across_A": 1.96, "interface_dipole_eV": -0.65, "alignment": "straddling (type I), with the lower conduction edge in Sc₂S₃ and the higher valence edge in Sc₂S₃"}, "standard_errors": {}, "definitions": {"valence_offset_eV": "The film's valence edge less the substrate's.", "conduction_offset_eV": "The film's conduction edge less the substrate's.", "work_of_separation_J_per_m2": "The energy to part the interface into two relaxed slabs, with the film still strained.", "shortest_distance_across_A": "The shortest distance between an atom of the substrate and one of the film.", "interface_dipole_eV": "How far joining raises the film's levels against the substrate's, from where a common vacuum level puts them."}, "search": ["the learned potential PET-MAD, with D3's dispersion, relaxed 32 placings, and has a work of separation of 1.77 J/m² for this one", "Sc₂S₃ ends, before relaxing and in one cell of its face, in ScS₂, Sc₂S₂ at 1.8 Å", "HfO₂ ends, before relaxing and in one cell of its face, in HfO₂, HfO₂ at 1.8 Å"], "other_endings": [], "bonding": "shortest distance across 1.96 Å (O–Sc, the film's atom first); contacts within 1.17 times their covalent radii and 0.7 Å of both atoms' shortest: O–Sc 2.6 per nm² at 1.96 Å, Hf–S 5.2 per nm² at 2.56–2.65 Å", "structure": {"cell_A": [[6.371, 0.0, 0.0], [2.09, 6.018, 0.0], [0.0, 0.0, 53.76]], "symbols": "Sc S S Sc S S Sc S S Sc Sc S S Sc S S Sc S S Sc Sc S S Sc S S Sc S S Sc Sc S S Sc S S Sc S S Sc Hf O O Hf O O Hf O O Hf O O Hf O O Hf O O Hf O O Hf O O Hf O O Hf O O Hf O O Hf O O Hf O O Hf O O Hf O O Hf O O Hf O O Hf O O Hf O O Hf O O Hf O O Hf O O", "substrate_atoms": 40, "positions_from_the_learned_potential_A": [[4.23, 3.01, 7.14], [6.2, 4.43, 6.88], [2.26, 1.59, 6.88], [7.41, 3.01, 8.62], [5.28, 1.5, 8.75], [3.17, 4.52, 8.75], [3.18, 0.0, 8.65], [2.13, 1.57, 10.48], [6.33, 4.45, 10.48], [4.23, 3.01, 10.6], [7.42, 3.01, 12.36], [3.16, 4.45, 12.42], [5.3, 1.57, 12.42], [6.37, 0.0, 14.15], [6.38, 4.47, 14.2], [2.08, 1.55, 14.2], [4.23, 3.01, 14.26], [5.36, 1.48, 15.99], [3.1, 4.54, 15.99], [7.42, 3.01, 16.05], [6.37, 0.0, 17.87], [2.05, 1.53, 17.93], [6.41, 4.49, 17.93], [3.19, 0.0, 19.66], [3.13, 4.56, 19.72], [5.33, 1.46, 19.72], [1.04, 3.01, 19.77], [6.34, 4.58, 21.5], [2.12, 1.44, 21.5], [6.37, 0.0, 21.56], [5.28, 6.01, 23.39], [5.29, 1.45, 23.42], [3.18, 4.57, 23.41], [4.2, 3.0, 25.16], [2.2, 1.41, 25.29], [6.33, 4.5, 25.22], [0.04, 0.02, 25.21], [3.17, 4.52, 26.91], [5.25, 1.49, 26.93], [5.37, 5.81, 27.12], [5.35, 1.65, 46.57], [3.39, 2.52, 46.88], [5.36, 3.91, 46.84], [2.22, 1.68, 45.34], [4.24, 0.86, 45.09], [6.41, 2.39, 45.06], [5.66, 1.89, 43.18], [3.88, 2.88, 43.15], [5.99, 4.34, 43.33], [2.57, 1.94, 41.53], [4.44, 1.0, 41.53], [6.58, 2.52, 41.53], [5.71, 1.91, 39.79], [3.84, 2.84, 39.79], [5.94, 4.33, 39.79], [2.57, 1.94, 38.04], [4.44, 1.0, 38.04], [6.58, 2.52, 38.04], [5.71, 1.91, 36.29], [3.84, 2.84, 36.29], [5.94, 4.33, 36.29], [2.57, 1.94, 34.55], [4.44, 1.0, 34.55], [6.58, 2.52, 34.55], [5.74, 1.92, 32.83], [3.88, 2.82, 32.87], [6.04, 4.3, 32.81], [2.54, 1.83, 30.9], [4.42, 0.88, 31.07], [6.29, 2.7, 30.89], [5.63, 1.51, 29.44], [3.85, 2.73, 29.45], [5.44, 4.98, 28.91], [3.21, 4.66, 46.57], [7.62, 5.53, 46.88], [1.13, 0.9, 46.84], [6.45, 4.69, 45.34], [2.1, 3.87, 45.09], [4.27, 5.4, 45.06], [3.52, 4.9, 43.18], [8.11, 5.89, 43.15], [1.76, 1.34, 43.33], [6.8, 4.94, 41.53], [2.3, 4.01, 41.53], [4.43, 5.53, 41.53], [3.57, 4.91, 39.79], [8.07, 5.85, 39.79], [1.71, 1.32, 39.79], [6.8, 4.94, 38.04], [2.3, 4.01, 38.04], [4.43, 5.53, 38.04], [3.57, 4.91, 36.29], [8.07, 5.85, 36.29], [1.71, 1.32, 36.29], [6.8, 4.94, 34.55], [2.3, 4.01, 34.55], [4.43, 5.53, 34.55], [3.5, 4.85, 32.88], [8.12, 5.89, 32.88], [1.66, 1.47, 32.72], [6.57, 4.8, 30.87], [2.22, 3.9, 31.11], [4.43, 5.4, 31.15], [3.41, 4.75, 29.52], [7.87, 5.52, 29.39], [1.37, 1.11, 29.39]], "relaxed_positions_A": [[4.23, 3.01, 7.14], [6.2, 4.43, 6.88], [2.26, 1.59, 6.88], [7.41, 3.01, 8.62], [5.28, 1.5, 8.75], [3.17, 4.52, 8.75], [3.18, 0.0, 8.65], [2.13, 1.57, 10.48], [6.33, 4.45, 10.48], [4.23, 3.01, 10.6], [7.42, 3.01, 12.36], [3.16, 4.45, 12.42], [5.3, 1.57, 12.42], [6.37, 0.0, 14.15], [6.38, 4.47, 14.2], [2.08, 1.55, 14.2], [4.23, 3.01, 14.26], [5.36, 1.48, 15.99], [3.1, 4.54, 15.99], [7.42, 3.01, 16.05], [6.37, 0.0, 17.87], [2.05, 1.53, 17.93], [6.41, 4.49, 17.93], [3.19, 0.0, 19.66], [3.13, 4.56, 19.72], [5.33, 1.46, 19.72], [1.04, 3.01, 19.77], [6.34, 4.58, 21.5], [2.12, 1.44, 21.5], [6.37, 0.0, 21.56], [5.28, 6.01, 23.39], [5.28, 1.44, 23.42], [3.17, 4.57, 23.41], [4.19, 2.99, 25.16], [2.19, 1.41, 25.29], [6.32, 4.5, 25.22], [0.04, 0.01, 25.22], [3.15, 4.51, 26.92], [5.24, 1.49, 26.94], [5.36, 5.81, 27.14], [5.36, 1.66, 46.58], [3.39, 2.53, 46.89], [5.37, 3.92, 46.85], [2.23, 1.69, 45.35], [4.25, 0.87, 45.1], [6.41, 2.4, 45.07], [5.67, 1.9, 43.18], [3.89, 2.89, 43.16], [5.99, 4.35, 43.34], [2.57, 1.95, 41.54], [4.45, 1.01, 41.54], [6.58, 2.53, 41.54], [5.72, 1.92, 39.8], [3.85, 2.85, 39.79], [5.95, 4.34, 39.79], [2.57, 1.95, 38.05], [4.45, 1.01, 38.05], [6.58, 2.53, 38.05], [5.72, 1.92, 36.3], [3.85, 2.85, 36.3], [5.95, 4.34, 36.3], [2.57, 1.95, 34.56], [4.45, 1.01, 34.56], [6.58, 2.53, 34.56], [5.75, 1.93, 32.84], [3.88, 2.83, 32.87], [6.03, 4.3, 32.82], [2.55, 1.84, 30.92], [4.43, 0.9, 31.09], [6.3, 2.72, 30.9], [5.64, 1.52, 29.46], [3.87, 2.75, 29.48], [5.45, 5.0, 28.92], [3.22, 4.67, 46.58], [7.62, 5.54, 46.89], [1.14, 0.91, 46.85], [6.46, 4.7, 45.35], [2.1, 3.88, 45.1], [4.27, 5.41, 45.07], [3.53, 4.91, 43.18], [8.12, 5.9, 43.16], [1.76, 1.35, 43.34], [6.8, 4.95, 41.54], [2.31, 4.02, 41.54], [4.44, 5.54, 41.54], [3.58, 4.92, 39.8], [8.08, 5.85, 39.79], [1.72, 1.33, 39.79], [6.8, 4.95, 38.05], [2.31, 4.02, 38.05], [4.44, 5.54, 38.05], [3.58, 4.92, 36.3], [8.08, 5.85, 36.3], [1.72, 1.33, 36.3], [6.8, 4.95, 34.56], [2.31, 4.02, 34.56], [4.44, 5.54, 34.56], [3.51, 4.85, 32.89], [8.12, 5.89, 32.88], [1.65, 1.48, 32.73], [6.59, 4.81, 30.9], [2.23, 3.91, 31.14], [4.44, 5.42, 31.17], [3.42, 4.76, 29.55], [7.89, 5.54, 29.42], [1.38, 1.13, 29.4]], "largest_force_eV_per_A": 0.049}, "run_times": ["structure search with the learned potential PET-MAD and D3 (106 atoms): 241 s on 16 vCPUs (AMD EPYC).", "r²SCAN+rVV10 potentials and edges of a bulk crystal in our DFT code, 2 runs (6 to 20 atoms): 4 to 6 s each on 16 vCPUs (AMD EPYC).", "HSE06 band edges of a bulk crystal in our DFT code (20 atoms): 10 s on 60 vCPUs (AMD EPYC).", "HSE06 band edges of a bulk crystal in our DFT code (6 atoms): 7 s on 16 vCPUs (AMD EPYC).", "r²SCAN+rVV10 relaxation of a slab in our DFT code, 3 runs (40 to 106 atoms): 22 to 677 s each on 16 vCPUs (AMD EPYC, Intel Xeon).", "r²SCAN+rVV10 single point of a slab in our DFT code, 3 runs (40 to 106 atoms): 19 to 143 s each on 16 vCPUs (AMD EPYC, Intel Xeon)."]}